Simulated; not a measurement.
{"formula": "Pt3Ga2S2", "space_group": "R-3m", "property": "plasma frequency and Fermi velocity", "method": {"name": "r²SCAN", "program": "The DFT code and BoltzTraP2 26.3.1", "known_error": "In our tests on 28 metals, its plasma frequencies missed the measured ones by 13% in the median and were mostly too high, most of all in the magnets Fe and FeSn, at 1.7 and 2.6 times the measured."}, "notes": ["BoltzTraP2 interpolated the bands from 1313 irreducible k-points. The sums over the Fermi surface are at 300 K, without spin–orbit coupling. The plasma frequency is Drude's, unscreened. All electrons are taken to have one mean free path λ, which isn't calculated. Correlations that make electrons heavier are left out."], "values": {"plasma_frequency_eV": 2.89, "rms_fermi_velocity_1e5_m_per_s": 4.21, "resistivity_times_mean_free_path_1e-16_ohm_m2": 27.0, "lowest_plasma_frequency_eV": 2.85, "highest_plasma_frequency_eV": 2.91, "resistivity_times_mean_free_path_along_best_axis_1e-16_ohm_m2": 25.3, "resistivity_times_mean_free_path_along_worst_axis_1e-16_ohm_m2": 28.0}, "structure": {"cell": {"a": 5.74, "c": 12.737}, "sites": [["Pt", "9d", 0.5, 0, 0.5], ["Ga", "3a", 0, 0, 0], ["Ga", "3b", 0, 0, 0.5], ["S", "6c", 0, 0, 0.2941]], "relaxed_in": "r²SCAN", "starting_structure": "a guess, made by putting other elements into a known structure and scaling its cell"}, "ground_state": {"method": "r²SCAN", "program": "dft", "energy_above_hull_meV_per_atom": 284, "magnetic_order": "none"}, "notes_on_the_results": {"notes": ["The plasma frequency is 2.91 eV in the ab plane and 2.85 along c, with a root mean square of 2.89. On their own k-mesh, these sums have 0.31 states per eV and atom at the Fermi level.", "The resistivity times λ is 28.0 × 10⁻¹⁶ Ω m² in the ab plane and 25.3 along c, with a harmonic mean of 27.0."]}, "run_times": {"this_property": ["r²SCAN single point with band energies, 2 runs (7 atoms, 432 k-points): 14 s (bands at 77 k-points) and 17 s (bands at 189 k-points) on 4 vCPUs (AMD EPYC).", "r²SCAN single point with band energies, 5 runs (7 atoms, 432 k-points): from 10 s (bands at 320 k-points) to 14 s (bands at 1,313 k-points) on 16 vCPUs (AMD EPYC), summing to 60 s.", "BoltzTraP2, band interpolation and Boltzmann transport, 4 runs (7 atoms, 5 bands): from 4 s (77 irreducible k-points) to 14 s (1,313 irreducible k-points) on 4 vCPUs (AMD EPYC), summing to 30 s.", "Together these used 20 vCPU-minutes."]}}